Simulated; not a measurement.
{"material": "amorphous As₂₁Si₁₀Se₄₂.₈Te₂₆.₂", "family": "chalcogenide glasses", "design": {"Ge": 0, "As": 21, "Sb": 0, "Si": 10, "Ga": 0, "chalcogens": {"Se": 62, "Te": 38}}, "nominal_atomic_percent": {"As": 21, "Si": 10, "Se": 42.78, "Te": 26.22}, "method": "One small cell of this glass, which a learned potential quenched from the melt. r²SCAN-D3 in the DFT code relaxed the atoms without spin, in a cell whose volume the potential had set, and HSE06 was run on the result. A gap lies between a cell's highest filled and lowest empty levels at Γ. The gap without tail states leaves about four orbitals per hundred atoms out of each band. The formation energy is from the elements' crystals, with no correction. The quench is many orders of magnitude faster than any real melt's, and the glass has no hydrogen or pores, so a deposited film may be denser or lighter. This composition may crystallise or unmix when it is really melted. In tests r²SCAN-D3 lowered the potential's resting cells by 20 to 75 meV/atom, so the potential's structures are approximate.", "check_against_measurements": "None of these values has been checked against measurements.", "atoms_in_the_cell": {"As": 18, "Se": 35, "Si": 8, "Te": 21}, "shows_crystalline_order": false, "formation_energy_ev_per_atom": -0.093, "r2scan_gap_ev": 0.936, "r2scan_gap_without_tail_states_ev": 1.506, "hse06_gap_ev": 1.372, "hse06_gap_without_tail_states_ev": 1.986, "relaxation": {"converged": true, "steps": 25, "energy_change_ev": -3.133, "largest_force_left_ev_per_angstrom": 0.033}, "structure_from_the_learned_potential": {"cubic_cell_side_angstrom": 13.88, "positions_angstrom": {"As": [[3.723, 2.765, 7.883], [0.783, 8.514, 11.009], [2.139, 11.312, 12.784], [12.987, 11.451, 10.902], [1.491, 8.531, 5.516], [11.385, 1.013, 8.927], [12.861, 0.671, 5.727], [2.4, 0.989, 13.374], [4.861, 8.667, 6.909], [9.184, 8.136, 6.496], [11.337, 9.284, 5.87], [0.448, 5.25, 3.76], [9.877, 12.037, 12.666], [6.549, 11.512, 13.79], [7.71, 6.695, 9.386], [1.68, 12.123, 2.466], [5.985, 13.853, 7.228], [2.973, 5.667, 1.275]], "Se": [[8.143, 5.811, 1.092], [3.276, 3.178, 10.221], [10.662, 11.741, 10.382], [12.953, 9.525, 12.414], [6.626, 6.048, 11.437], [2.324, 6.749, 4.134], [13.67, 12.26, 6.023], [1.537, 7.295, 0.161], [6.59, 1.754, 5.717], [3.702, 13.569, 6.428], [5.345, 3.778, 2.896], [11.783, 7.619, 4.216], [8.844, 4.574, 6.466], [10.51, 10.912, 4.294], [11.682, 6.649, 0.292], [13.794, 3.823, 0.263], [8.39, 8.916, 10.054], [11.827, 3.312, 8.362], [7.648, 12.337, 11.827], [7.578, 9.305, 0.126], [3.894, 0.917, 1.413], [6.833, 2.435, 13.525], [9.823, 9.706, 13.432], [10.688, 0.371, 6.704], [10.219, 3.261, 13.316], [5.265, 4.649, 7.639], [13.875, 10.401, 2.746], [3.654, 4.186, 13.334], [9.871, 5.77, 9.942], [8.916, 2.578, 2.841], [4.838, 7.203, 1.168], [6.464, 6.535, 4.464], [8.508, 9.963, 7.927], [8.082, 2.498, 9.187], [1.523, 3.231, 4.585]], "Si": [[7.101, 3.325, 7.282], [4.938, 2.89, 0.839], [9.669, 4.021, 8.521], [12.608, 11.779, 4.052], [6.217, 5.806, 2.313], [11.644, 4.41, 0.79], [13.706, 5.966, 13.328], [8.433, 3.545, 0.833]], "Te": [[2.793, 12.129, 8.319], [3.659, 9.933, 4.939], [12.893, 5.992, 5.855], [0.85, 2.45, 10.634], [7.956, 12.764, 1.763], [3.713, 13.187, 11.872], [5.809, 12.77, 3.447], [7.838, 8.684, 4.277], [4.52, 9.512, 11.335], [1.449, 3.867, 7.037], [5.166, 10.656, 8.788], [2.616, 7.672, 7.769], [3.367, 10.654, 1.124], [13.595, 9.771, 8.965], [12.293, 0.224, 3.164], [13.751, 6.055, 10.805], [0.156, 0.352, 8.986], [7.088, 11.937, 5.756], [11.097, 3.902, 3.206], [0.498, 13.089, 0.222], [4.32, 6.857, 10.723]]}}, "structure_relaxed_by_dft": {"cubic_cell_side_angstrom": 13.88, "positions_angstrom": {"As": [[3.783, 2.63, 7.656], [1.13, 8.511, 11.22], [2.961, 10.925, 12.655], [13.148, 11.392, 11.077], [1.605, 8.354, 5.427], [11.014, 0.855, 9.102], [12.532, 0.756, 5.791], [2.366, 0.911, 13.184], [4.791, 8.863, 7.273], [9.123, 8.326, 6.485], [11.409, 9.11, 6.007], [0.473, 5.165, 3.904], [10.39, 12.821, 12.173], [7.339, 11.442, 0.01], [7.472, 6.94, 9.068], [1.63, 12.206, 2.348], [5.738, 13.694, 6.966], [2.904, 5.574, 1.324]], "Se": [[7.779, 5.572, 0.756], [3.243, 2.638, 10.051], [10.874, 11.375, 10.326], [13.332, 9.464, 12.633], [6.491, 6.276, 11.156], [2.471, 6.462, 4.242], [13.628, 12.464, 5.945], [1.357, 7.186, 0.345], [6.733, 1.617, 5.688], [3.59, 13.726, 5.894], [5.12, 3.795, 2.958], [11.478, 7.13, 4.627], [8.83, 4.459, 6.594], [10.593, 10.801, 4.506], [11.595, 6.473, 0.099], [13.638, 3.641, 0.074], [7.811, 9.212, 9.753], [11.523, 3.235, 9.001], [7.997, 12.74, 11.962], [9.019, 9.733, 13.67], [3.326, 1.186, 1.513], [6.632, 1.947, 13.845], [10.764, 11.249, 0.132], [10.411, 0.297, 6.856], [10.002, 3.039, 13.272], [5.174, 4.617, 7.414], [13.77, 10.541, 2.664], [3.785, 4.284, 13.284], [9.597, 6.03, 9.877], [8.786, 2.586, 2.898], [4.678, 7.208, 1.398], [6.756, 6.397, 4.459], [8.385, 10.295, 7.684], [7.764, 2.571, 9.359], [1.408, 3.01, 4.371]], "Si": [[7.012, 3.237, 7.266], [4.748, 2.867, 0.892], [9.413, 4.059, 8.764], [12.546, 11.881, 4.018], [6.149, 5.754, 2.36], [11.485, 4.252, 0.643], [13.669, 5.827, 13.248], [8.238, 3.339, 0.828]], "Te": [[2.477, 12.169, 7.74], [3.845, 9.735, 4.996], [13.099, 5.748, 6.143], [0.723, 2.787, 10.162], [8.484, 12.823, 1.924], [4.055, 13.214, 11.924], [6.025, 13.139, 3.107], [8.158, 8.525, 4.033], [5.16, 9.506, 12.331], [1.291, 3.183, 6.945], [4.61, 10.983, 8.895], [2.514, 7.628, 7.8], [3.419, 10.577, 1.307], [0.365, 9.932, 9.133], [11.937, 0.285, 3.23], [0.049, 6.063, 10.731], [13.618, 0.209, 9.133], [6.681, 11.716, 5.408], [10.893, 4.021, 3.098], [0.579, 13.05, 0.089], [4.176, 7.283, 10.939]]}}, "run_times": ["a learned potential's quench at 0.5 K/ps in LAMMPS, 4 melts to a run, 4 runs (400 to 401 atoms): 5,576 to 8,254 s each on 4 vCPUs (AMD EPYC).", "a learned potential's quench of 6 small cells in LAMMPS (79 atoms): 217 s on 4 vCPUs (AMD EPYC).", "r²SCAN-D3 relaxation, 6 runs (77 to 83 atoms): 115 to 254 s each on 16 vCPUs (AMD EPYC, Intel Xeon).", "r²SCAN-D3 single point, 6 runs (77 to 83 atoms): 11 to 36 s each on 16 vCPUs (AMD EPYC).", "HSE06 single point, 6 runs (77 to 83 atoms): 24 to 56 s each on 16 vCPUs (AMD EPYC)."]}